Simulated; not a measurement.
{"property": "local vibrational modes of a defect", "host": "wurtzite AlN", "formula": "AlN", "defect": "C on a site of N paired with Hf on a site of Al", "symbol": "C_N–Hf_Al", "charge": "0", "space_group_of_the_host": "P6_3mc", "series": ["Local modes of C on a site of N paired with another defect, in wurtzite AlN", "Local modes of C_N–Hf_Al in wurtzite AlN, by charge", "Local modes of C_N–Hf_Al(0) across hosts"], "method": "Every value is calculated by DFT, and not measured, in the plane-wave PAW program VASP 6.6.1, and is in the meta-GGA r²SCAN unless it's under another method's name. The cell has 72 sites, on the lattice of r²SCAN in our DFT code, with one mean-value k-point, a cutoff of 500 eV and the PAW files Al, C_GW_new, Hf_sv_GW and N_GW_new. Each run began with a rough one in PBEsol. The form and spin that it starts from were the lowest at this charge in HSE06, in a search of many sites, shapes and spins in our DFT code, on an earlier build, in which this charge is stable for some Fermi levels. That leaves out states whose carrier spreads into the host's bands. Such a search misses a lower form in about 4% of cases. r²SCAN relaxed that start, and moved the light atom (C#1) by ±0.02 Å along three axes. The other force constants began as the perfect supercell's in r²SCAN, with guessed springs for new bonds. Those that a local mode needs were then calculated, by further moves along it, until at least 95% of it lay along calculated moves. That analysis is by our own code. To compare methods, the screened hybrid HSE06 and the GGAs PBEsol and RPBE were each set to relax the defect in that cell, and to move one light atom there along its stiffest axis. All keep that one lattice. Each method's own would change its values. There is no dispersion term, spin–orbit coupling, temperature or zero-point expansion of the lattice.", "lab_check": "For modes of heavier atoms, r²SCAN passed a check against 45 measured lines in semiconductors, with none in an oxide. It found no mode for one. Its harmonic values of the rest were 2.0% off on average and 9% at worst, and its changes between defects in one host were 8% off, with the right sign in 269 of the 270 that were over 3%. HSE06 was about 2% off, and PBEsol and RPBE 3 to 4% too low. Over both H and heavier atoms, 45 isotope shifts were 4.6% off. Most of the measured lines were read in abstracts, reviews and tables, and no mode in a gap of the host's bands was among them.", "known_error": "In 95 defects in oxides, nitrides and other crystals with wide gaps, a cell of about twice this size changed local modes by 0.5% on average and 2.6% at most, but for one that relaxed otherwise. A 2×2×2 k-mesh changed those of about 120 defects by 0.2% on average and 3% at most. Harder PAW files at 950 eV changed 115 defects' modes by 0.5% on average and 7% at most. Moving every atom changed three defects' by at most 0.2%. A mode near a band's edge can count as local in one cell and not in another, and one can be missed if it's weakly localised, above all in a gap, or if it lies mostly on a displaced neighbour. Under 1,000 cm⁻¹ HSE06's values, which come from its forces, are now and then rough. ", "definitions": "A local mode here lies outside the perfect crystal's phonon bands (over 1% above their top, or in a gap and 2.5% clear of them), and has at least 30% of its kinetic energy on the light atoms and their neighbours. The defect's other atoms may have modes of their own, which are given apart, and only where they were calculated and lie over 2% above the bands. The point group is that of the atoms within about 3 Å of the defect, to 0.05 Å. Modes that it makes degenerate are given as one, at their mean, since the cell's shape and its k-points can split them, and can lower the point group too. Wavenumbers are harmonic unless they're called anharmonic, and are for each element's commonest isotope. Whether a mode shows in infrared absorption or Raman scattering isn't calculated. A light atom's force constants and own wavenumbers are with every other atom held, along its three principal axes, and aren't lines of a spectrum. Its quartiles are those of the wavenumbers among which its kinetic energy along that axis is shared once all atoms move. Inside the host's bands these are rough, since they rest mostly on the perfect crystal's force constants, and are no sharp lines. A small v is a vacancy.", "structure_in_r²SCAN": {"shape": "One C lies on a 4-fold site of N, with 3 Al at 1.91 Å and 1 Hf at 2.04 Å. One Hf lies on a 4-fold site of Al, with 1 C at 2.04 Å and 4 N at 2.04 to 2.94 Å. Those two atoms are 2.04 Å apart.", "point_group": "C3v", "atoms_Å": {"C#1": "0.000 0.000 0.000", "Al#2": "0.003 -1.825 0.570", "Al#3": "-1.583 0.910 0.571", "Al#4": "1.582 0.914 0.571", "Hf#5": "0.000 0.000 -2.037"}, "largest_force_left_eV/Å": 0.003}, "electrons_in_r²SCAN": {"net_spin_μB": 0, "least_gap_within_one_spin_at_the_k_point_eV": 4.71, "energies_of_other_net_spins_above_it_unrelaxed_eV": {"2 μB": 4.4}}, "top_of_the_host's_phonon_bands_in_r²SCAN": "898 cm⁻¹, from the force constants of a perfect cell of 160 sites. Those lack the long-range field of the longest longitudinal optical waves, which may lie higher, or in a gap. Without that field a gap among the optical bands can also close, and a mode in it then isn't listed.", "local_modes": "In r²SCAN none was found about C#1, whose motion is shared among the host's own modes, or only weakly localised.", "light_atoms_in_r²SCAN": [{"atom": "C#1", "neighbours_Å": {"Al#2": 1.913, "Al#3": 1.913, "Al#4": 1.914, "Hf#5": 2.037}, "principal_axes": [{"axis": "-0.01 -0.01 1.00", "force_constant_eV/Å²": 26.3, "own_wavenumber_cm⁻¹": 772, "quartiles_cm⁻¹": [710, 780, 860]}, {"axis": "-0.68 0.74 0.00", "force_constant_eV/Å²": 23.7, "own_wavenumber_cm⁻¹": 733, "quartiles_cm⁻¹": [710, 780, 820]}, {"axis": "0.74 0.68 0.01", "force_constant_eV/Å²": 23.6, "own_wavenumber_cm⁻¹": 731, "quartiles_cm⁻¹": [710, 780, 850]}]}], "own_wavenumber_of_C#1_along_its_stiffest_axis": {"by_method_cm⁻¹": {"r²SCAN": 772, "HSE06": 772, "PBEsol": 757, "RPBE": 756}, "methods'_range_as_%_of_their_mean": 2.1}, "bonds_by_method_Å": {"mean from C#1 to Al#2, Al#3 and Al#4": {"r²SCAN": 1.913, "HSE06": 1.914, "PBEsol": 1.915, "RPBE": 1.912}}, "host_crystal": {"primitive_cell_Å": ["3.1071 0.0000 0.0000", "-1.5536 2.6908 0.0000", "0.0000 0.0000 4.9789"], "supercell_matrices": {"72 sites": [[-3, -1, -1], [3, 1, -1], [0, -3, 1]]}}, "run_times": ["r²SCAN relaxation, force constants and local modes, in VASP, in the small cell (72 atoms): 1,172 s on 16 vCPUs (Intel Xeon).", "HSE06 relaxation and displacements, in VASP, in the small cell (72 atoms): 409 s on 16 vCPUs (AMD EPYC).", "PBEsol relaxation and displacements, in VASP, in the small cell (72 atoms): 158 s on 16 vCPUs (Intel Xeon).", "RPBE relaxation and displacements, in VASP, in the small cell (72 atoms): 165 s on 16 vCPUs (AMD EPYC).", "r²SCAN single point at another spin, in VASP, in the small cell (72 atoms): 203 s on 16 vCPUs (AMD EPYC)."]}